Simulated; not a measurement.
{"property": "binding of a point defect to a dislocation", "host": "Mo", "host_structure": "bcc", "dislocation": "1/2⟨111⟩ edge dislocation", "burgers_vector": "1/2⟨111⟩, 2.71 Å long", "line": "⟨112⟩", "glide_plane": "{110}", "defect": "Ge in place of Mo", "series": ["Substitutes for Mo, and its vacancy, at the 1/2⟨111⟩ edge dislocation in Mo, by defect", "Ge in place of Mo at the dislocations of Mo, by dislocation", "Substitutional Ge at the 1/2⟨111⟩ edge dislocation in bcc elements, by host"], "definition": "The defect's energy in the perfect crystal less that at its best place found at the core, each over the same cell without it, so that a positive value means attraction. The defect is defined by the atoms added and removed, and may take any shape.", "cell": "A periodic cell of 609 atoms, 7.7 Å long along the line, has two straight dislocations of opposite sign. Each lies 24 Å from the nearest other, and the cell was strained to cancel its mean normal stresses across the line, which leaves shear stresses of up to 0.1 GPa. One dislocation takes the defect.", "method": "Plane-wave PAW DFT in our DFT code, at 0 K, with no vibrations or spin–orbit coupling. Every run has a cutoff of 330 eV (the middle of its fade, and below the program's default for many elements) and Gaussian smearing of 0.25 eV. PBEsol relaxed the structures, at its own lattice. The values in r²SCAN and RPBE are single points on those, scaled to each one's own volume. Each supercell's energy follows our DFT code's search for lower electronic states, magnetic ones included. The reference is a perfect supercell of 216 atoms with the same length along the line. Forces are under 0.02 eV/Å, with the atoms over 11 Å across the line from the defect held, on a 1×1×2 k-mesh that is shifted by a quarter step. Half-shifted meshes of 2×2×8 and 3×3×8 in the two cells, run from the same moments with no new search, change PBEsol's binding by +0.11 eV, which is added to each method's value. They also decide between places within 0.08 eV.", "search": "At the core the learned potential PET-MAD made 48 relaxations, from unlike sites and from random leaps. DFT relaxed 6 structures: the lowest of those and some sites picked for their strain or bonding. The perfect crystal was searched likewise, with 1 in DFT.", "known_errors": "This kind of calculation narrowly missed its check against measurements. r²SCAN gave 9 of 13 bindings within a factor of 1.5 (median error 18%), while H in Al, N in Fe, O in Ta and Ag in Al were 36 to 70% too weak. Differences between like cases had 13 of 16 signs right, but a median error of 53%, where 50% was allowed. That covers only the hosts Al, Fe, Ni, Cu, Ag, Ta and W. In a test with embedded-atom potentials, this cell bound a vacancy 6% more strongly in W and 2% more strongly in Fe than a cell over twice as wide. In 5 DFT repeats, a line at least half as long again changed the binding by 0.015 eV (3%) on average. In 11 random cases, a search twice as wide and from another seed changed none by over 0.03 eV (3%). On nine bindings in Al, Cu, Mo and W, eight of them in smaller cells, r²SCAN in VASP differed by 0.012 eV (2%) on average, and by at most 0.035 eV (9%). On 27 in Al, Nb and Ta it differed by 0.029 eV (4%) on average, and most for Fe, whose moments differed too: by 0.12 eV (14%) in Ta, and by 0.23 eV in Nb, where our DFT code found no binding. In 58 tests of r²SCAN, PBEsol and RPBE on small cells, these settings gave forces within 0.5% of those at 600 eV with the default cores.", "binding_energy_eV": {"PBEsol": 0.88, "r²SCAN": 0.98, "RPBE": 0.87}, "agreement": "All find attraction. They span 0.11 eV, or 12% of their mean size.", "by_place": {"about": "PBEsol's binding at each unlike place that it relaxed, on the relaxations' mesh, plus the finer meshes' change of the best place's binding. So the other rows can be 0.1 eV off.", "columns": ["x from the core's middle (Å)", "y", "the clean site's volume (% over the crystal's)", "nearest atoms", "binding (eV)"], "rows": [[-0.2, -0.6, -3.3, "12 Mo at 2.47–3.05 Å", 0.88], [0.7, -0.6, -3.4, "12 Mo at 2.47–3.07 Å", 0.86], [-1.9, -0.6, -2.7, "11 Mo at 2.47–3.03 Å", 0.71], [0.3, 1.8, 15.5, "10 Mo at 2.64–3.26 Å", 0.55], [-0.2, -2.9, -4.9, "14 Mo at 2.60–3.10 Å", 0.16], [-4.7, -13.9, 0.0, "14 Mo at 2.73–3.13 Å", -0.01, "between the dislocations"]]}, "structures_in_PBEsol": {"about": "Of the main states. Atoms are given in Å from the guest, with z along the line, and at the core y normal to {110}. The crystal's nearest neighbours are 2.71 Å apart. A Löwdin charge depends on its basis, and suits only a comparison of the two places.", "clean_core": {"atoms_unlike_the_crystal's_by_common_neighbour_analysis_in_7.67_ang_of_line": {"other": 12}}, "at_the_core": {"ang_from_the_core's_middle": 0.7, "side": "the extra half-plane's (compressed)", "clean_site's_Voronoi_volume_percent_over_the_crystal's": -3.3, "nearest_atoms": "12 Mo at 2.47–3.05 Å", "ang_off_its_site": 0.02, "host_atoms_that_moved_over_0.3_bonds": 0, "Lowdin_charge_e": -0.47, "moment_added_to_the_cell_muB": 0.0, "atoms": ["Ge 0.00 0.00 0.00", "Mo 2.47 0.12 0.09", "Mo -2.47 0.14 -0.07", "Mo 0.87 -2.22 -1.26", "Mo -0.87 -2.21 1.28", "Mo -0.81 0.02 -2.59", "Mo 0.82 0.02 2.59", "Mo 0.58 2.34 1.27", "Mo -0.63 2.34 -1.26", "Mo 1.61 0.05 -2.46", "Mo -1.61 0.07 2.48", "Mo -1.71 -2.16 -1.28", "Mo 1.71 -2.17 1.29", "Mo 2.69 2.44 -1.23", "Mo -2.72 2.46 1.25"]}, "in_the_perfect_crystal": {"nearest_atoms": "14 Mo at 2.73–3.11 Å", "ang_off_its_site": 0.0, "host_atoms_that_moved_over_0.3_bonds": 0, "Lowdin_charge_e": -0.47, "moment_added_to_the_cell_muB": 0.0, "atoms": ["Ge 0.00 0.00 0.00", "Mo 0.91 -2.23 -1.29", "Mo -0.91 2.23 1.29", "Mo -0.91 -2.23 1.29", "Mo 0.91 0.00 2.58", "Mo 0.91 2.23 -1.29", "Mo -0.91 0.00 -2.58", "Mo 2.74 0.00 0.01", "Mo -2.74 0.00 -0.01", "Mo 1.79 -2.19 1.27", "Mo -1.79 2.19 -1.27", "Mo 1.79 0.00 -2.53", "Mo -1.79 0.00 2.53", "Mo 1.79 2.20 1.27", "Mo -1.79 -2.20 -1.27"]}}, "run_times": ["PBEsol relaxation of the host alone in the dipole's cell, with a search for lower electronic states, in our DFT code (609 atoms): 185 s on one H200.", "a search of a defect's sites and shapes, with the learned potential PET-MAD, 2 runs (216 to 609 atoms): 58 to 126 s each on 16 vCPUs (AMD EPYC).", "PBEsol relaxation of the defect in the dipole's cell, with a search for lower electronic states, in our DFT code, 6 runs (609 atoms): 158 to 198 s each on one H100.", "PBEsol single point of the host alone in the dipole's cell, on a finer mesh, in our DFT code (609 atoms): 98 s on one H100.", "PBEsol single point of the defect in the dipole's cell, on a finer mesh, in our DFT code, 2 runs (609 atoms): 78 to 82 s each on one H200.", "r²SCAN single point of the defect in the dipole's cell, with a search for lower electronic states, in our DFT code (609 atoms): 343 s on one H200.", "r²SCAN single point of the host alone in the dipole's cell, with a search for lower electronic states, in our DFT code (609 atoms): 339 s on one H100.", "RPBE single point of the defect in the dipole's cell, with a search for lower electronic states, in our DFT code (609 atoms): 144 s on one H100.", "RPBE single point of the host alone in the dipole's cell, with a search for lower electronic states, in our DFT code (609 atoms): 151 s on one H200.", "PBEsol relaxation of the host alone in the perfect supercell, with a search for lower electronic states, in our DFT code (216 atoms): 730 s on 16 vCPUs (AMD EPYC).", "PBEsol relaxation of the defect in the perfect supercell, with a search for lower electronic states, in our DFT code (216 atoms): 1,342 s on 16 vCPUs (AMD EPYC).", "PBEsol single point of the host alone in the perfect supercell, on a finer mesh, in our DFT code (216 atoms): 25 s on one H200.", "PBEsol single point of the defect in the perfect supercell, on a finer mesh, in our DFT code (216 atoms): 27 s on one H200.", "r²SCAN single point of the defect in the perfect supercell, with a search for lower electronic states, in our DFT code (216 atoms): 1,758 s on 16 vCPUs (Intel Xeon).", "r²SCAN single point of the host alone in the perfect supercell, with a search for lower electronic states, in our DFT code (216 atoms): 1,361 s on 16 vCPUs (AMD EPYC).", "RPBE single point of the defect in the perfect supercell, with a search for lower electronic states, in our DFT code (216 atoms): 1,310 s on 16 vCPUs (Intel Xeon).", "RPBE single point of the host alone in the perfect supercell, with a search for lower electronic states, in our DFT code (216 atoms): 723 s on 16 vCPUs (AMD EPYC)."]}